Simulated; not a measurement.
{"subject": "Segregation of N to the Σ13 (31-40)[0001] symmetric tilt boundary of Ru (hcp)", "series": ["Guests at the Σ13 (31-40)[0001] symmetric tilt boundary of Ru (hcp), in which the guest changes", "N at the grain boundaries of Ru (hcp), in which the boundary changes", "N at the Σ13 (31-40)[0001] symmetric tilt boundary of hcp metals, in which the host changes"], "method": "Plane-wave PAW r²SCAN, at a cutoff of 510 eV, with no spin–orbit coupling, zero-point energy or entropy. The periodic cell has 144 sites and one guest for every 0.83 nm² of the boundary, 8.5 Å from its images. Its size is fixed, and its second boundary, whose atoms are held, is 12.0 Å away. The learned potential PET-MAD proposed forms at the boundary from 67 starts. r²SCAN relaxed 7 of those forms, mostly the likeliest to be lowest. The perfect crystal, in a cell of 96 sites, was searched likewise. The starts had the guest both on sites and in holes, and an atom that it replaces goes to the perfect crystal. A guest beside a vacancy wasn't tried, and a large one may lie lower there. Relaxations ran to 0.015 eV/Å, looser than the program's default, on 5 k-points with a Gaussian smearing of 0.25 eV. Each energy is a single point on 30 k-points, at a smearing of 0.15 eV, with a search for lower electronic states, extrapolated to no smearing. In those the program solves a few k-points and interpolates to the rest, which isn't its default, and the search's trials take a coarser mesh. The other cells' meshes are about as dense. The other methods are such single points on r²SCAN's lowest structures, scaled to their own volume of Ru: PBEsol (480 eV, lengths × 0.9954) and RPBE (480 eV, lengths × 1.0116). Neighbours are an element's atoms up to 1.25 times as far as its nearest. A segregation energy is a form's energy less that of the guest's lowest form in the perfect crystal, so a negative one means that the boundary binds it. Whether the guest would dissolve or precipitate isn't tested.", "known_errors": "In our tests on 14 cases in metals, twice the area moved the lowest segregation energy by 0.04 eV on average (6% of the mean size, and at most 0.20 eV), and the change in the work of separation by 0.05 eV on average (5% of the mean size, and at most 0.39 eV). Harder searches on other potentials found a form over 0.05 eV lower, in the bulk or at the boundary, in none of 40 random cases, and on the faces in 1 of 40.", "lab_check": "This sort missed its lab check, of segregation energies in metals. Differences between guests' enthalpies in one metal were off by 0.43 eV, or 139% of their measured size. The median of three of our higher-energy boundaries stood for a polycrystal. Ours is the lowest site's energy at 0 K, while a measurement is made hot, and averages over many sites.", "clean_boundary": {"method": "r²SCAN", "crystal": "hcp", "sigma": 13, "disorientation_deg": 27.8, "work_of_separation_J_m2": 5.06, "roomiest_hole_radius_A": 1.99, "roomiest_hole_radius_in_the_bulk_A": 1.89, "repeat_in_coincidence_cells": 1, "found_by": "A search of 13,219 trials on interatomic potentials, ranked by the learned PET-MAD, varied the grains' slide, the boundary's number of atoms and its repeat, at the crystal's composition. r²SCAN relaxed the lowest candidates, and this is the lowest of those that ended soundly, or the simplest that ties with it."}, "in_the_perfect_crystal": [{"form": "interstitial", "r²SCAN": {"nearest_site_of_the_clean_cell_A": 1.89, "guest_to_neighbours_A": {"Ru": [2.0, 2.01, 2.01, 2.01, 2.01, 2.01]}, "guest_Voronoi_volume_A3": 8.1, "largest_move_of_the_host_A": 0.12, "guest_Bader_charge_e": -1.13}}, {"form": "interstitial", "r²SCAN": {"nearest_site_of_the_clean_cell_A": 1.5, "guest_to_neighbours_A": {"Ru": [1.84, 1.87, 1.87, 1.87]}, "guest_Voronoi_volume_A3": 9.5, "largest_move_of_the_host_A": 0.33, "guest_Bader_charge_e": -0.99, "above_the_lowest_eV": 0.19}}], "at_the_boundary": [{"form": "interstitial, 0.7 Å from the plane", "such_places_per_nm2": 9.63, "r²SCAN": {"nearest_site_of_the_clean_cell_A": 1.87, "guest_to_neighbours_A": {"Ru": [1.97, 1.97, 2.0, 2.09, 2.24]}, "guest_Voronoi_volume_A3": 9.7, "largest_move_of_the_host_A": 0.18, "guest_Bader_charge_e": -1.02, "segregation_energy_eV": -1.52}}, {"form": "interstitial, 0.7 Å from the plane", "such_places_per_nm2": 9.63, "r²SCAN": {"nearest_site_of_the_clean_cell_A": 1.53, "guest_to_neighbours_A": {"Ru": [1.92, 1.97, 1.99, 2.01, 2.26]}, "guest_Voronoi_volume_A3": 10.0, "largest_move_of_the_host_A": 0.5, "guest_Bader_charge_e": -1.04, "segregation_energy_eV": -1.49}}, {"form": "interstitial, 2.1 Å from the plane", "such_places_per_nm2": 9.63, "r²SCAN": {"nearest_site_of_the_clean_cell_A": 1.29, "guest_to_neighbours_A": {"Ru": [1.95, 2.02, 2.02, 2.06, 2.13]}, "guest_Voronoi_volume_A3": 9.8, "largest_move_of_the_host_A": 0.72, "guest_Bader_charge_e": -1.03, "segregation_energy_eV": -1.34}}, {"form": "interstitial, 0.7 Å from the plane", "such_places_per_nm2": 9.63, "r²SCAN": {"nearest_site_of_the_clean_cell_A": 1.66, "guest_to_neighbours_A": {"Ru": [1.9, 1.92, 1.93, 1.94]}, "guest_Voronoi_volume_A3": 10.3, "largest_move_of_the_host_A": 0.38, "guest_Bader_charge_e": -0.99, "segregation_energy_eV": -1.13}}, {"form": "interstitial, 1.9 Å from the plane", "such_places_per_nm2": 4.81, "r²SCAN": {"nearest_site_of_the_clean_cell_A": 1.15, "guest_to_neighbours_A": {"Ru": [1.92, 1.95, 1.96, 2.07, 2.28]}, "guest_Voronoi_volume_A3": 10.1, "largest_move_of_the_host_A": 0.8, "guest_Bader_charge_e": -1.02, "segregation_energy_eV": -1.12}}, {"form": "interstitial, 0.6 Å from the plane", "such_places_per_nm2": 9.63, "r²SCAN": {"nearest_site_of_the_clean_cell_A": 1.78, "guest_to_neighbours_A": {"Ru": [1.97, 1.99, 2.0, 2.03, 2.1, 2.34]}, "guest_Voronoi_volume_A3": 9.2, "largest_move_of_the_host_A": 0.2, "guest_Bader_charge_e": -1.1, "segregation_energy_eV": -0.99}}], "lowest_form": {"segregation_energy_eV": {"r²SCAN": -1.52, "PBEsol": -1.57, "RPBE": -1.39}, "agreement": "The methods agree on the sign. In r²SCAN, PBEsol and RPBE the boundary binds the guest. They span 0.18 eV, or 11% of the largest."}, "cohesion": {"method": "The cell is parted at the weakest cut that was found for the clean boundary (others may be as weak) by 13 Å of vacuum, with a dipole correction, and relaxed. The change in the work of separation is the guest's energy on the faces less that in its lowest form at the boundary (Rice and Wang's measure), so a positive one strengthens it and a negative one embrittles it. This is ideal brittle parting, with no plasticity, and it matters only as far as the guest gathers there. r²SCAN relaxed 5 of the potential's forms on the faces.", "lab_check": "This sort passed its lab check, of the sign of a guest's effect on cohesion in metals. Most of those measurements are loose, and the size of the change is unchecked.", "doubts": ["Some of these results are doubtful; see the notes after them."], "with_the_guest_in_its_lowest_form_on_or_just_under_either_face": {"form": "added, 0.5 Å beyond the outermost plane of a face", "r²SCAN": {"guest_to_neighbours_A": {"Ru": [1.95, 2.03, 2.16, 2.16]}, "largest_move_of_the_host_A": 0.09, "guest_Bader_charge_e": -1.0, "change_in_work_function_eV": 0.16, "segregation_energy_eV": -2.7}, "change_in_work_of_separation_eV_per_guest": {"r²SCAN": -1.18, "PBEsol": -1.21, "RPBE": -1.31}, "at_this_coverage": {"r²SCAN": {"J_m2": -0.23, "percent_of_the_clean_work": -4.5}}, "agreement": "The methods agree on the sign. In r²SCAN, PBEsol and RPBE it lowers the work of separation of the boundary. They span 0.13 eV, or 10% of the largest."}, "with_the_guest_left_where_that_cut_finds_it": {"form": "added, 0.4 Å beyond the outermost plane of a face", "r²SCAN": {"guest_to_neighbours_A": {"Ru": [1.91, 1.93, 1.94]}, "largest_move_of_the_host_A": 0.13, "guest_Bader_charge_e": -0.88, "change_in_work_function_eV": 0.11, "segregation_energy_eV": -2.53}, "change_in_work_of_separation_eV_per_guest": {"r²SCAN": -1.01, "PBEsol": -1.01, "RPBE": -1.21}, "at_this_coverage": {"r²SCAN": {"J_m2": -0.19, "percent_of_the_clean_work": -3.8}}, "agreement": "The methods agree on the sign. In r²SCAN, PBEsol and RPBE it lowers the work of this parting, which isn't the easiest. They span 0.20 eV, or 17% of the largest."}, "notes_on_the_results": {"doubts": ["In r²SCAN and RPBE, on the faces, the cell without the guest is magnetic, which may be an artefact."]}}, "structure": {"about": "The lowest form at the boundary, relaxed in r²SCAN, in Å, from the guest outwards. The boundary is normal to z.", "cell": [[8.525, 0.0, 0.0], [4.262, 9.75, 0.0], [0.0, 0.0, 23.99]], "atoms": "N 0.00 0.00 0.00; Ru -0.72 0.56 1.75; Ru 1.45 -1.33 0.12; Ru 1.47 1.33 -0.18; Ru -0.67 0.92 -1.75; Ru -0.70 -1.73 -1.24; Ru -0.72 -2.15 1.43; Ru 1.49 -0.57 -2.33; Ru -0.69 2.83 0.07; Ru -2.79 1.30 -0.11; Ru 1.46 -0.95 2.54; Ru -2.86 -1.18 0.16; Ru -2.81 -0.55 -2.32; Ru 1.45 1.64 2.98; Ru 1.47 2.04 -2.87; Ru 1.46 -3.26 -1.55; Ru -2.82 -0.94 2.56; Ru -0.67 -0.97 -3.81; Ru 3.59 0.53 1.71; Ru 3.60 0.90 -1.75; Ru 1.45 -3.58 1.60; Ru 1.48 3.70 1.30; Ru -0.67 3.15 2.71; Ru -0.68 -1.32 3.97; Ru 1.46 3.93 -1.10; Ru -0.67 3.53 -2.53; Ru -0.67 -4.35 -0.29; Ru -2.83 1.65 2.97; Ru -2.80 2.03 -2.86; Ru -2.79 -3.23 -1.52; Ru 3.65 2.78 0.07; Ru -0.67 1.64 -4.38; Ru -0.68 1.28 4.52; Ru -0.68 -3.61 -3.04; Ru -2.82 -3.63 1.60; Ru 1.46 -2.48 -4.14; Ru 1.46 0.16 -4.90; Ru -0.68 -3.99 3.22; Ru 1.45 -0.20 5.06; Ru 3.59 -0.97 -3.81; Ru 1.45 -2.83 4.31; Ru -4.92 -1.73 -1.25; Ru 3.58 3.16 2.70; Ru 3.58 -1.33 3.97; Ru -4.92 -2.13 1.41; Ru -2.80 -2.47 -4.15; Ru 3.59 3.54 -2.51; Ru -2.80 0.16 -4.90; Ru -2.81 -0.19 5.06; Ru -2.81 -2.83 4.32; Ru 3.58 1.27 4.49; Ru 3.60 1.64 -4.36; Ru 1.45 4.32 3.78; Ru 1.46 4.67 -3.60; Ru 1.45 2.40 5.60; Ru 1.46 2.77 -5.46; Ru -0.67 -2.86 -5.65; Ru -0.67 -0.24 -6.41; Ru -4.95 -4.33 -0.30; Ru -0.68 3.91 5.27; Ru -0.68 -0.60 6.56; Ru -0.68 -3.23 5.81; Ru -0.67 4.27 -5.10; Ru -2.81 2.41 5.60; Ru -2.80 2.77 -5.46; Ru -4.92 -3.61 -3.04; Ru 5.73 3.73 1.31; Ru 5.73 3.93 -1.11; Ru 1.46 -1.74 -6.75; Ru -4.94 -3.99 3.22; Ru 3.59 -0.23 -6.41; Ru 1.45 -2.10 6.91; Ru -0.67 2.36 -6.95; Ru -0.68 2.01 7.11; Ru 3.58 3.91 5.27; Ru 3.58 -0.60 6.55; Ru -2.80 -1.74 -6.75; Ru 3.59 4.27 -5.10; Ru 1.46 -4.35 -6.20; Ru 1.46 0.90 -7.53; Ru -2.81 -2.10 6.91; Ru 1.45 0.53 7.65; Ru -4.93 -2.86 -5.66; Ru 1.45 -4.71 6.36; Ru -2.80 -4.35 -6.20; Ru -2.80 0.90 -7.53; Ru 5.71 4.31 3.79; Ru -2.81 0.53 7.65; Ru 3.59 2.36 -6.95; Ru 3.58 2.01 7.11; Ru 5.72 4.67 -3.61; Ru -4.95 -3.23 5.81; Ru -2.81 -4.71 6.36; Ru -0.67 -2.15 -8.23; Ru -0.68 -2.51 8.41; Ru 1.46 3.50 -8.04; Ru 1.45 3.14 8.20; Ru -0.67 -4.74 -7.70; Ru -0.67 0.53 -9.06; Ru -0.68 4.64 7.87; Ru -0.68 0.13 9.15; Ru -2.81 3.14 8.20; Ru 1.46 -0.99 -9.31; Ru 1.46 -3.59 -8.79; Ru 1.45 -1.37 9.49; Ru 3.59 0.53 -9.06; Ru -2.81 -0.99 -9.31; Ru 3.58 4.64 7.87; Ru 3.58 0.13 9.15; Ru -4.94 -2.15 -8.23; Ru -2.80 -3.59 -8.79; Ru 1.45 -3.98 8.98; Ru -0.68 3.12 -9.45; Ru -2.81 -1.37 9.49; Ru -4.94 -2.51 8.40; Ru -0.68 2.73 9.69; Ru -2.81 -3.98 8.98; Ru -4.93 -4.74 -7.70; Ru 1.45 1.28 10.24; Ru 5.72 3.50 -8.04; Ru 1.46 1.65 -10.29; Ru 3.59 3.12 -9.45; Ru 3.58 2.73 9.69; Ru -2.81 1.28 10.24; Ru -2.81 1.65 -10.29; Ru -0.68 -1.53 -10.70; Ru -0.68 -1.76 10.90; Ru -0.68 -3.97 -10.40; Ru 3.59 -1.53 -10.70; Ru -0.68 -4.35 10.51; Ru 1.46 4.29 -10.60; Ru 1.46 3.89 10.76; Ru -0.68 0.90 11.85; Ru 1.46 -0.58 -11.94; Ru -4.94 -1.76 10.90; Ru -4.94 -3.97 -10.40; Ru 1.46 -3.23 11.74; Ru -2.81 -0.58 -11.94; Ru -0.68 3.34 -11.83; Ru -4.94 -4.35 10.51; Ru 3.59 0.90 11.85; Ru -2.81 -3.23 11.74; Ru 5.72 4.29 -10.60; Ru 5.72 3.89 10.76; Ru 3.59 3.34 -11.83"}, "run_times": ["relaxations with the learned potential PET-MAD, which propose the guest's sites, 3 runs (96 to 144 atoms): 95 to 293 s each on 16 vCPUs (AMD EPYC).", "r²SCAN relaxation, 4 runs (96 to 97 atoms): 80 to 244 s each on 8 vCPUs (AMD EPYC).", "r²SCAN single point, with a search for lower electronic states, in the DFT code, 3 runs (96 to 97 atoms): 664 to 996 s each on 8 vCPUs (AMD EPYC).", "PBEsol stresses of the perfect crystal, for its lattice, in the DFT code (2 atoms): 13 s on 16 vCPUs (AMD EPYC).", "PBEsol single point, with a search for lower electronic states, in the DFT code, 2 runs (96 to 97 atoms): 510 to 578 s each on 8 vCPUs (AMD EPYC).", "RPBE stresses of the perfect crystal, for its lattice, in the DFT code (2 atoms): 13 s on 16 vCPUs (AMD EPYC).", "RPBE single point, with a search for lower electronic states, in the DFT code, 2 runs (96 to 97 atoms): 440 to 588 s each on 8 vCPUs (AMD EPYC).", "r²SCAN relaxation, 12 runs (144 to 145 atoms): 255 to 759 s each on 16 vCPUs (AMD EPYC, Intel Xeon).", "r²SCAN single point, with a search for lower electronic states, in the DFT code, 7 runs (144 to 145 atoms): 1,100 to 2,364 s each on 16 vCPUs (AMD EPYC, Intel Xeon).", "PBEsol single point, with a search for lower electronic states, in the DFT code, 5 runs (144 to 145 atoms): 26 to 44 s each on one H200.", "RPBE single point, with a search for lower electronic states, in the DFT code, 5 runs (144 to 145 atoms): 28 to 94 s each on one H200.", "r²SCAN relaxation, 7 runs (144 to 145 atoms): 30 to 43 s each on one H200.", "r²SCAN single point, with a search for lower electronic states, in the DFT code, 3 runs (144 to 145 atoms): 158 to 195 s each on one H200."]}